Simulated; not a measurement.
{"material": "P2₁/m Ta₂Se₃(10-1) on Pnnm OsSb₂(101)", "family": "metals on semiconductors and insulators", "design": {"substrate": "OsSb2", "film": "Ta2Se3", "fit": 1}, "method": "One abrupt interface between two stoichiometric slabs in vacuum, at 0 K, with the film strained to the substrate. Indices are on the axes of each space group's standard setting. Each crystal was relaxed beforehand in r²SCAN+rVV10 in VASP. The learned potential PET-MAD ranked its faces and endings, and with D3 chose the arrangement, and but for magnetic metals and some other magnets set the film's thinning and inner displacements and each slab's far face, which DFT holds as they are. r²SCAN+rVV10 in our DFT code (PAW, 480 eV, dipole correction) relaxed up to 6 Å on each side of the interface, and the same atoms of each slab alone, for up to three pairs of endings. The values are those of the pair with the highest work of separation less the cost of its two cuts, which is the potential's less what the bare slabs gain in DFT. Band edges are those of the unstrained bulk crystals in HSE06, plus any spin–orbit shift from r²SCAN in VASP, lined up by the atoms' potentials in each slab's middle, and followed to the interface along any field there.", "check_against_measurements": {"summary": "The barriers were compared with published measurements on 249 pairs, whatever face was measured and with a pair's two barriers related by its measured gap, and were 0.45 eV off for electrons and 0.53 for holes (root mean square), with the largest misses on wide gaps. Their differences between two substrates under one metal beat predicting none, though for electrons only narrowly without the gaps of over 5 eV, but those between two metals on one substrate didn't: they were 0.44 eV off against 0.38, though 70% of those measured at 0.2 eV or more had the right sign. The works were compared with those of 62 pairs, mostly from liquid drops on ceramics or glass and then raised by 28% (the median by which the solid metals' calculated surface energies exceed their liquids' measured surface tensions), and were 0.76 J/m² too high on average, most of all on nitrides, SiC and diamond, and their differences were worse than predicting none (1.04 against 0.54 J/m²). The dipole is unchecked. Where two metals' barriers were calculated to differ by 0.65 eV or more, the measured difference was typically a third of that, so a ranking of metals is the calculation's, and may not hold in real contacts. The 25 electron barriers that were calculated at 0.6 eV or less, with 1.5 eV or more for holes, were 0.5 eV too low on average. About a fifth of the library was added after this comparison: most of its magnets, ordered alloys and semimetals, every crystal of over 24 atoms, and those with Pr, Nd or a noble gas. Eleven electron barriers with those metals, seven of them Cr's, were then 0.77 eV off, or 0.43 without Cr on BN, which was 2.2 eV too low. Three more were stopped unfinished.", "properties": {"electron barrier": {"bar": "missed, with an error in a change of substrate of 0.63 eV, against a bar of 0.40 and 1.31 for predicting no change", "least_change_taken_as_resolved": "0.65 eV"}, "hole barrier": {"bar": "missed, with an error in a change of substrate of 0.80 eV, against a bar of 0.40 and 1.71 for predicting no change", "least_change_taken_as_resolved": "0.8 eV"}}, "failed": {"a barrier's change between two metals on one substrate": "an error of 0.44 eV, against a bar of 0.40 and 0.38 for predicting no change", "work of separation": "an error in a change of 1.04 J/m², against a bar of 0.45 and 0.54 for predicting no change"}}, "known_limit": "Against measurements of liquid metals on crystals with a gap, this method's works of separation did worse than predicting no change. They are those of ideal, clean faces, and can be many times the measured ones, above all on diamond, SiC and nitrides.", "warnings": ["Nothing tests how far the two crystals would react in time, or whether this interface could be grown. Other faces, endings or oxygen contents can give very different values."], "caution": "Some of these results are doubtful; see the notes after them.", "substrate": {"formula": "OsSb2", "space_group": "Pnnm", "lattice_lengths_A": [5.95, 6.703, 3.226], "face": "(101)", "cells_in_the_ending": 1, "outer_planes_before_relaxing": "Sb₂, Os₂ at 0.5 Å, Sb₂ at 1.0 Å, Sb₂ at 2.8 Å", "on_the_relaxed_bare_face": "each element's outermost atom lies at a depth of 0.0 Å for Sb and 0.6 Å for Os", "hse06_gap_eV": 0.88, "r2scan_rvv10_gap_without_spin_orbit_coupling_eV": 0.51, "spin_orbit_coupling_included": true, "bare_ionisation_energy_eV": 5.03, "bare_electron_affinity_eV": 4.15}, "film": {"formula": "Ta2Se3", "space_group": "P2_1/m", "lattice_lengths_A": [6.552, 3.415, 9.216], "face": "(10-1)", "cells_in_the_ending": 1, "outer_planes_before_relaxing": "Se₂, Se at 0.5 Å, Ta at 0.8 Å, Ta₂ at 1.8 Å", "on_the_relaxed_bare_face": "each element's outermost atom lies at a depth of 0.0 Å for Se and 1.1 Å for Ta", "note": "The lattice lengths are the unstrained crystal's, and the bare levels the strained film's.", "bare_work_function_eV": 4.6}, "fit": "4 cells of Ta₂Se₃(10-1) on 3 of OsSb₂(101), with [010] along [10-1], in 136.1 Å² and 224 atoms; the film is strained by +1.4% and −0.9% in the plane and −0.1% along its normal", "values": {"electron_barrier_eV": 0.62, "hole_barrier_eV": 0.27, "work_of_separation_J_per_m2": 0.77, "shortest_distance_across_A": 2.65, "interface_dipole_eV": -0.17}, "standard_errors": {"electron_barrier_eV": 0.2, "hole_barrier_eV": 0.2, "interface_dipole_eV": 0.2}, "definitions": {"electron_barrier_eV": "The substrate's conduction edge less the Fermi level.", "hole_barrier_eV": "The Fermi level less the substrate's valence edge.", "work_of_separation_J_per_m2": "The energy to part the interface into two relaxed slabs, with the film still strained.", "shortest_distance_across_A": "The shortest distance between an atom of the substrate and one of the film.", "interface_dipole_eV": "How far joining raises the film's levels against the substrate's, from where a common vacuum level puts them.", "standard_errors": "Rough allowances for tied endings, a field in a slab, charge in r²SCAN's bands or a semimetal's gap on the k-mesh. They aren't statistical, and leave out the method's own error."}, "search": ["the learned potential PET-MAD, with D3's dispersion, relaxed 32 placings, and has a work of separation of 0.83 J/m² for this one", "OsSb₂ ends, before relaxing and in one cell of its face, in Sb₂, Os₂ at 0.5 Å, Sb₂ at 1.0 Å, Sb₂ at 2.8 Å", "Ta₂Se₃ ends, before relaxing and in one cell of its face, in Se₂, Se at 0.5 Å, Ta at 0.8 Å, Ta₂ at 1.8 Å"], "other_endings": [], "bonding": "shortest distance across 2.65 Å (Se–Os, the film's atom first); contacts within 1.17 times their covalent radii and 0.7 Å of both atoms' shortest: Se–Os 2.9 per nm² at 2.65–2.84 Å, Se–Sb 1.5 per nm² at 2.74 Å, Ta–Sb 1.5 per nm² at 2.98–3.16 Å", "structure": {"cell_A": [[0.0, 6.768, 0.0], [-20.109, 0.0, 0.0], [0.0, 0.0, 46.08]], "symbols": "Sb Sb Os Os Sb Sb Sb Sb Os Os Sb Sb Sb Sb Os Os Sb Sb Sb Sb Os Os Sb Sb Sb Sb Os Os Sb Sb Sb Sb Os Os Sb Sb Sb Sb Os Os Sb Sb Sb Sb Os Os Sb Sb Sb Sb Os Os Sb Sb Sb Sb Os Os Sb Sb Sb Sb Os Os Sb Sb Sb Sb Os Os Sb Sb Sb Sb Os Os Sb Sb Sb Sb Os Os Sb Sb Sb Sb Os Os Sb Sb Sb Sb Os Os Sb Sb Sb Sb Os Os Sb Sb Sb Sb Os Os Sb Sb Sb Sb Os Os Sb Sb Sb Sb Os Os Sb Sb Sb Sb Os Os Sb Sb Sb Sb Os Os Sb Sb Sb Sb Os Os Sb Sb Sb Sb Os Os Sb Sb Se Se Se Ta Ta Ta Ta Se Se Se Se Se Se Ta Ta Ta Ta Se Se Se Se Se Se Ta Ta Ta Ta Se Se Se Se Se Se Ta Ta Ta Ta Se Se Se Se Se Se Ta Ta Ta Ta Se Se Se Se Se Se Ta Ta Ta Ta Se Se Se Se Se Se Ta Ta Ta Ta Se Se Se Se Se Se Ta Ta Ta Ta Se Se Se", "substrate_atoms": 144, "positions_from_the_learned_potential_A": [[-11.04, 3.09, 6.78], [-12.43, 6.47, 6.79], [-13.32, 4.12, 7.37], [-10.14, 0.74, 7.37], [-9.08, 5.11, 7.53], [-7.68, 1.72, 7.54], [-11.01, 1.54, 9.62], [-12.45, 4.92, 9.62], [-13.42, 2.47, 10.1], [-10.04, 5.86, 10.1], [-9.11, 3.46, 10.57], [-7.65, 0.07, 10.57], [-11.0, 6.74, 12.41], [-12.46, 3.35, 12.41], [-13.41, 0.92, 12.92], [-10.05, 4.3, 12.92], [-9.11, 1.87, 13.44], [-7.65, 5.25, 13.44], [-11.0, 5.2, 15.25], [-12.46, 1.82, 15.25], [-13.41, 6.15, 15.76], [-10.05, 2.76, 15.76], [-9.11, 0.33, 16.27], [-7.65, 3.71, 16.27], [-11.0, 3.66, 18.08], [-12.46, 0.28, 18.08], [-13.41, 4.61, 18.6], [-10.05, 1.23, 18.6], [-9.11, 5.56, 19.11], [-7.65, 2.18, 19.11], [-11.0, 2.13, 20.92], [-12.46, 5.51, 20.92], [-13.41, 3.07, 21.43], [-10.05, 6.46, 21.43], [-9.11, 4.02, 21.95], [-7.65, 0.64, 21.95], [-11.0, 0.55, 23.76], [-12.46, 3.93, 23.76], [-13.39, 1.53, 24.26], [-10.07, 4.9, 24.26], [-9.11, 2.48, 24.75], [-7.63, 5.85, 24.72], [-11.08, 5.66, 26.66], [-12.44, 2.31, 26.72], [-13.46, 6.71, 27.01], [-9.99, 3.28, 27.11], [-9.17, 0.83, 27.34], [-7.62, 4.35, 27.48], [-4.33, 3.09, 6.78], [-5.72, 6.47, 6.79], [-6.62, 4.12, 7.37], [-3.44, 0.74, 7.37], [-2.38, 5.11, 7.53], [-0.97, 1.72, 7.54], [-4.3, 1.54, 9.62], [-5.75, 4.92, 9.62], [-6.72, 2.47, 10.1], [-3.34, 5.86, 10.1], [-2.4, 3.46, 10.57], [-0.95, 0.07, 10.57], [-4.3, 6.74, 12.41], [-5.76, 3.35, 12.41], [-6.7, 0.92, 12.92], [-3.35, 4.3, 12.92], [-2.4, 1.87, 13.44], [-0.95, 5.25, 13.44], [-4.3, 5.2, 15.25], [-5.76, 1.82, 15.25], [-6.7, 6.15, 15.76], [-3.35, 2.76, 15.76], [-2.4, 0.33, 16.27], [-0.95, 3.71, 16.27], [-4.3, 3.66, 18.08], [-5.76, 0.28, 18.08], [-6.7, 4.61, 18.6], [-3.35, 1.23, 18.6], [-2.4, 5.56, 19.11], [-0.95, 2.18, 19.11], [-4.3, 2.13, 20.92], [-5.76, 5.51, 20.92], [-6.7, 3.07, 21.43], [-3.35, 6.46, 21.43], [-2.4, 4.02, 21.95], [-0.95, 0.64, 21.95], [-4.29, 0.56, 23.77], [-5.74, 3.94, 23.75], [-6.69, 1.53, 24.26], [-3.36, 4.93, 24.27], [-2.4, 2.47, 24.76], [-0.95, 5.87, 24.79], [-4.3, 5.76, 26.74], [-5.72, 2.38, 26.64], [-6.78, 0.03, 27.03], [-3.34, 3.34, 26.96], [-2.38, 0.95, 27.68], [-1.05, 4.28, 27.59], [-17.74, 3.09, 6.78], [-19.13, 6.47, 6.79], [-20.03, 4.12, 7.37], [-16.85, 0.74, 7.37], [-15.78, 5.11, 7.53], [-14.38, 1.72, 7.54], [-17.71, 1.54, 9.62], [-19.16, 4.92, 9.62], [-0.02, 2.47, 10.1], [-16.74, 5.86, 10.1], [-15.81, 3.46, 10.57], [-14.35, 0.07, 10.57], [-17.71, 6.74, 12.41], [-19.16, 3.35, 12.41], [0.0, 0.92, 12.92], [-16.76, 4.3, 12.92], [-15.81, 1.87, 13.44], [-14.35, 5.25, 13.44], [-17.71, 5.2, 15.25], [-19.16, 1.82, 15.25], [0.0, 6.15, 15.76], [-16.76, 2.76, 15.76], [-15.81, 0.33, 16.27], [-14.35, 3.71, 16.27], [-17.71, 3.66, 18.08], [-19.16, 0.28, 18.08], [0.0, 4.61, 18.6], [-16.76, 1.23, 18.6], [-15.81, 5.56, 19.11], [-14.35, 2.18, 19.11], [-17.71, 2.13, 20.92], [-19.16, 5.51, 20.92], [0.0, 3.07, 21.43], [-16.76, 6.46, 21.43], [-15.81, 4.02, 21.95], [-14.35, 0.64, 21.95], [-17.71, 0.57, 23.77], [-19.18, 3.94, 23.79], [-20.1, 1.53, 24.29], [-16.78, 4.92, 24.26], [-15.82, 2.49, 24.75], [-14.35, 5.85, 24.74], [-17.72, 5.78, 26.64], [-19.15, 2.35, 26.76], [-0.02, 6.68, 27.07], [-16.68, 3.43, 27.07], [-15.8, 0.98, 27.49], [-14.29, 4.32, 27.5], [-7.59, 4.3, 39.15], [-10.87, 2.6, 39.3], [-13.9, 4.3, 38.85], [-15.76, 2.6, 38.35], [-8.97, 2.61, 37.59], [-11.48, 4.3, 37.46], [-14.74, 4.3, 36.32], [-16.68, 2.61, 36.02], [-9.58, 4.3, 35.8], [-12.72, 2.61, 35.7], [-14.84, 4.3, 33.47], [-7.92, 2.59, 33.31], [-10.94, 4.3, 33.08], [-12.86, 2.6, 32.77], [-16.1, 2.8, 31.66], [-8.7, 4.12, 31.51], [-11.86, 4.34, 30.74], [-13.76, 2.67, 30.28], [-16.88, 4.14, 29.62], [-10.06, 2.71, 29.73], [-17.65, 4.3, 39.15], [-0.82, 2.6, 39.3], [-3.85, 4.3, 38.85], [-5.71, 2.6, 38.35], [-19.03, 2.61, 37.59], [-1.43, 4.3, 37.46], [-4.69, 4.3, 36.32], [-6.63, 2.61, 36.02], [-19.64, 4.3, 35.8], [-2.67, 2.61, 35.7], [-4.82, 4.28, 33.33], [-18.07, 2.62, 33.21], [-0.87, 4.31, 32.94], [-2.78, 2.6, 32.7], [-6.04, 2.36, 31.58], [-18.68, 4.37, 31.43], [-1.8, 4.28, 30.54], [-3.72, 2.6, 30.25], [-6.68, 4.25, 30.02], [-19.92, 2.57, 29.98], [-7.59, 0.91, 39.15], [-10.87, 5.99, 39.3], [-13.9, 0.91, 38.85], [-15.76, 5.99, 38.35], [-8.97, 5.99, 37.59], [-11.48, 0.92, 37.46], [-14.74, 0.92, 36.32], [-16.68, 5.99, 36.02], [-9.58, 0.92, 35.8], [-12.72, 5.99, 35.7], [-14.9, 0.91, 33.37], [-8.02, 6.01, 33.12], [-10.89, 0.96, 32.99], [-12.83, 6.04, 32.8], [-16.1, 5.73, 31.61], [-8.62, 1.07, 31.39], [-11.92, 0.93, 30.67], [-13.74, 5.99, 30.31], [-16.64, 0.87, 30.06], [-9.95, 6.05, 29.95], [-17.65, 0.91, 39.15], [-0.82, 5.99, 39.3], [-3.85, 0.91, 38.85], [-5.71, 5.99, 38.35], [-19.03, 5.99, 37.59], [-1.43, 0.92, 37.46], [-4.69, 0.92, 36.32], [-6.63, 5.99, 36.02], [-19.64, 0.92, 35.8], [-2.67, 5.99, 35.7], [-4.77, 0.9, 33.43], [-18.0, 5.96, 33.3], [-0.88, 0.89, 32.99], [-2.79, 5.98, 32.69], [-6.02, 6.18, 31.63], [-18.67, 0.8, 31.52], [-1.81, 0.92, 30.59], [-3.7, 5.97, 30.28], [-6.74, 0.76, 29.61], [-19.93, 6.1, 29.74]], "relaxed_positions_A": [[-11.04, 3.09, 6.78], [-12.43, 6.47, 6.79], [-13.32, 4.12, 7.37], [-10.14, 0.74, 7.37], [-9.08, 5.11, 7.53], [-7.68, 1.72, 7.54], [-11.01, 1.54, 9.62], [-12.45, 4.92, 9.62], [-13.42, 2.47, 10.1], [-10.04, 5.86, 10.1], [-9.11, 3.46, 10.57], [-7.65, 0.07, 10.57], [-11.0, 6.74, 12.41], [-12.46, 3.35, 12.41], [-13.41, 0.92, 12.92], [-10.05, 4.3, 12.92], [-9.11, 1.87, 13.44], [-7.65, 5.25, 13.44], [-11.0, 5.2, 15.25], [-12.46, 1.82, 15.25], [-13.41, 6.15, 15.76], [-10.05, 2.76, 15.76], [-9.11, 0.33, 16.27], [-7.65, 3.71, 16.27], [-11.0, 3.66, 18.08], [-12.46, 0.28, 18.08], [-13.41, 4.61, 18.6], [-10.05, 1.23, 18.6], [-9.11, 5.56, 19.11], [-7.65, 2.18, 19.11], [-11.0, 2.13, 20.92], [-12.46, 5.51, 20.92], [-13.41, 3.07, 21.43], [-10.05, 6.46, 21.43], [-9.11, 4.02, 21.95], [-7.65, 0.64, 21.95], [-11.01, 0.55, 23.77], [-12.46, 3.94, 23.76], [-13.39, 1.54, 24.28], [-10.06, 4.89, 24.29], [-9.1, 2.48, 24.73], [-7.62, 5.84, 24.71], [-11.11, 5.61, 26.69], [-12.42, 2.27, 26.73], [-13.48, 6.68, 27.01], [-10.0, 3.27, 27.12], [-9.17, 0.8, 27.26], [-7.62, 4.33, 27.46], [-4.33, 3.09, 6.78], [-5.72, 6.47, 6.79], [-6.62, 4.12, 7.37], [-3.44, 0.74, 7.37], [-2.38, 5.11, 7.53], [-0.97, 1.72, 7.54], [-4.3, 1.54, 9.62], [-5.75, 4.92, 9.62], [-6.72, 2.47, 10.1], [-3.34, 5.86, 10.1], [-2.4, 3.46, 10.57], [-0.95, 0.07, 10.57], [-4.3, 6.74, 12.41], [-5.76, 3.35, 12.41], [-6.7, 0.92, 12.92], [-3.35, 4.3, 12.92], [-2.4, 1.87, 13.44], [-0.95, 5.25, 13.44], [-4.3, 5.2, 15.25], [-5.76, 1.82, 15.25], [-6.7, 6.15, 15.76], [-3.35, 2.76, 15.76], [-2.4, 0.33, 16.27], [-0.95, 3.71, 16.27], [-4.3, 3.66, 18.08], [-5.76, 0.28, 18.08], [-6.7, 4.61, 18.6], [-3.35, 1.23, 18.6], [-2.4, 5.56, 19.11], [-0.95, 2.18, 19.11], [-4.3, 2.13, 20.92], [-5.76, 5.51, 20.92], [-6.7, 3.07, 21.43], [-3.35, 6.46, 21.43], [-2.4, 4.02, 21.95], [-0.95, 0.64, 21.95], [-4.29, 0.57, 23.77], [-5.72, 3.94, 23.75], [-6.69, 1.53, 24.27], [-3.37, 4.93, 24.28], [-2.39, 2.46, 24.76], [-0.96, 5.88, 24.76], [-4.29, 5.76, 26.73], [-5.7, 2.36, 26.63], [-6.78, 0.01, 27.01], [-3.32, 3.32, 26.97], [-2.36, 0.93, 27.68], [-1.02, 4.3, 27.51], [-17.74, 3.09, 6.78], [-19.13, 6.47, 6.79], [-20.03, 4.12, 7.37], [-16.85, 0.74, 7.37], [-15.78, 5.11, 7.53], [-14.38, 1.72, 7.54], [-17.71, 1.54, 9.62], [-19.16, 4.92, 9.62], [-0.02, 2.47, 10.1], [-16.74, 5.86, 10.1], [-15.81, 3.46, 10.57], [-14.35, 0.07, 10.57], [-17.71, 6.74, 12.41], [-19.16, 3.35, 12.41], [0.0, 0.92, 12.92], [-16.76, 4.3, 12.92], [-15.81, 1.87, 13.44], [-14.35, 5.25, 13.44], [-17.71, 5.2, 15.25], [-19.16, 1.82, 15.25], [0.0, 6.15, 15.76], [-16.76, 2.76, 15.76], [-15.81, 0.33, 16.27], [-14.35, 3.71, 16.27], [-17.71, 3.66, 18.08], [-19.16, 0.28, 18.08], [0.0, 4.61, 18.6], [-16.76, 1.23, 18.6], [-15.81, 5.56, 19.11], [-14.35, 2.18, 19.11], [-17.71, 2.13, 20.92], [-19.16, 5.51, 20.92], [0.0, 3.07, 21.43], [-16.76, 6.46, 21.43], [-15.81, 4.02, 21.95], [-14.35, 0.64, 21.95], [-17.72, 0.57, 23.76], [-19.17, 3.95, 23.78], [-20.09, 1.54, 24.27], [-16.77, 4.92, 24.26], [-15.82, 2.49, 24.74], [-14.37, 5.87, 24.71], [-17.74, 5.77, 26.62], [-19.15, 2.35, 26.7], [-0.02, 6.71, 27.02], [-16.7, 3.43, 27.04], [-15.82, 0.97, 27.46], [-14.32, 4.29, 27.43], [-7.61, 4.34, 39.21], [-10.89, 2.65, 39.35], [-13.92, 4.34, 38.91], [-15.78, 2.65, 38.41], [-8.99, 2.65, 37.65], [-11.51, 4.34, 37.52], [-14.76, 4.34, 36.38], [-16.7, 2.65, 36.07], [-9.6, 4.34, 35.85], [-12.74, 2.65, 35.76], [-14.86, 4.35, 33.51], [-7.95, 2.62, 33.36], [-10.99, 4.33, 33.09], [-12.91, 2.65, 32.76], [-16.14, 2.86, 31.68], [-8.77, 4.1, 31.52], [-11.9, 4.39, 30.73], [-13.8, 2.72, 30.28], [-16.92, 4.2, 29.64], [-10.1, 2.76, 29.72], [-17.67, 4.34, 39.21], [-0.84, 2.65, 39.35], [-3.87, 4.34, 38.91], [-5.73, 2.65, 38.41], [-19.05, 2.65, 37.65], [-1.45, 4.34, 37.52], [-4.71, 4.34, 36.38], [-6.65, 2.65, 36.07], [-19.66, 4.34, 35.85], [-2.69, 2.65, 35.76], [-4.84, 4.35, 33.4], [-18.08, 2.66, 33.3], [-0.93, 4.36, 32.96], [-2.85, 2.66, 32.75], [-6.1, 2.4, 31.64], [-18.7, 4.33, 31.44], [-1.85, 4.31, 30.57], [-3.78, 2.64, 30.3], [-6.73, 4.32, 30.05], [-19.98, 2.63, 29.91], [-7.61, 0.96, 39.21], [-10.89, 6.03, 39.35], [-13.92, 0.96, 38.91], [-15.78, 6.03, 38.41], [-8.99, 6.04, 37.65], [-11.51, 0.96, 37.52], [-14.76, 0.96, 36.38], [-16.7, 6.04, 36.07], [-9.6, 0.96, 35.85], [-12.74, 6.03, 35.76], [-14.92, 0.95, 33.42], [-8.05, 6.03, 33.14], [-10.97, 1.0, 33.03], [-12.87, 6.05, 32.81], [-16.12, 5.74, 31.62], [-8.67, 1.15, 31.42], [-11.95, 0.99, 30.67], [-13.79, 6.05, 30.35], [-16.71, 0.92, 30.05], [-9.98, 6.08, 29.97], [-17.67, 0.96, 39.21], [-0.84, 6.03, 39.35], [-3.87, 0.96, 38.91], [-5.73, 6.03, 38.41], [-19.05, 6.04, 37.65], [-1.45, 0.96, 37.52], [-4.71, 0.96, 36.38], [-6.65, 6.04, 36.07], [-19.66, 0.96, 35.85], [-2.69, 6.03, 35.76], [-4.8, 0.97, 33.51], [-18.06, 6.02, 33.27], [-0.93, 0.97, 33.03], [-2.86, 6.05, 32.73], [-6.02, 6.28, 31.67], [-18.75, 0.95, 31.52], [-1.84, 0.99, 30.62], [-3.73, 6.03, 30.29], [-6.8, 0.85, 29.65], [-19.98, 6.11, 29.79]], "largest_force_eV_per_A": 0.064}, "notes_on_the_results": {"warnings": ["Alone, the slab of OsSb₂ has states deep in its gap, as a face that isn't fully reconstructed does. Its bare levels, the dipole and the work may therefore be far from a real surface's, and so may the line-up where the crystals hardly bond.", "The Fermi level has reached r²SCAN's own valence band, whose carriers hold it back, so the barriers are less sure. The edges are read just behind the relaxed atoms."]}, "run_times": ["structure search with the learned potential PET-MAD and D3 (224 atoms): 443 s on 16 vCPUs (AMD EPYC).", "r²SCAN+rVV10 potentials and edges of a bulk crystal in our DFT code (6 atoms): 4 s on 16 vCPUs (AMD EPYC).", "HSE06 band edges of a bulk crystal in our DFT code (6 atoms): 11 s on 16 vCPUs (AMD EPYC).", "r²SCAN+rVV10 relaxation of a slab in our DFT code (224 atoms): 2,418 s on 60 vCPUs (AMD EPYC).", "r²SCAN+rVV10 single point of a slab in our DFT code (224 atoms): 447 s on 60 vCPUs (AMD EPYC).", "r²SCAN+rVV10 relaxation of a slab in our DFT code, 2 runs (80 to 144 atoms): 688 to 763 s each on 16 vCPUs (AMD EPYC, Intel Xeon).", "r²SCAN+rVV10 single point of a slab in our DFT code, 2 runs (80 to 144 atoms): 179 to 451 s each on 16 vCPUs (AMD EPYC)."]}